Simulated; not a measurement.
{"series": "Single impacts of an atom at 5 eV on bare monoclinic HfO₂(-111), along the normal, aimed at point 1 of an evenly scattered sequence", "what_changes": "the projectile", "about": "These values are gathered from the members' own records, and the series may have further members that aren't given here. A pair of members is compared in the methods that have both. The methods disagree on it if two put it in opposite orders, each by more than any stated margin, and it's otherwise too close to tell if one is within that margin. Signs are counted likewise. A percentage is null where the mean size is within the margin. Agreement between methods doesn't show that they're right.", "quantities": [{"quantity": "the share of its energy that the projectile takes away, in %", "methods_and_checks": ["Each value is from one trajectory of a neutral atom into a slab at rest, by Born–Oppenheimer dynamics in VASP in the functional that is named. It hasn't been checked against measurements. The periodic cells are small, which can change what leaves and the damage. Such cells were tested against much larger ones with Ar, on a learned potential. Where either cell lost an atom off its top, both lost as many in about 70%. The counts of broken bonds differed by 28% of their mean. Bonds are judged by distance."], "members": [{"member": "H", "note": "In r²SCAN: The H stays, and once relaxed lies 2.8 Å beneath the host's top, bonded to 2 Hf (2.33 to 2.35 Å). Nothing leaves within 241 fs. Once relaxed, the slab's remaining atoms are within 0.2 Å of their places, and no bond between them is broken or new. Its own record lists a doubt.", "r²SCAN": 0.0}, {"member": "O", "note": "In r²SCAN: The O stays, and once relaxed lies 0.2 Å beneath the host's top, bonded to 3 Hf and 1 O (1.48 to 3.01 Å). Nothing leaves within 252 fs. Once relaxed, the slab's remaining atoms are within 0.4 Å of their places, and no bond between them is broken or new. Its own record lists a doubt.", "r²SCAN": 0.0}, {"member": "F", "note": "In r²SCAN: The F stays, and once relaxed lies 0.7 Å above the host's top, bonded to 1 Hf (1.93 Å). Nothing leaves within 252 fs. Once relaxed, the slab's remaining atoms are within 0.3 Å of their places, and no bond between them is broken or new. Its own record lists a doubt.", "r²SCAN": 0.0}, {"member": "Cl", "note": "In r²SCAN: The Cl stays, and once relaxed lies 1.0 Å above the host's top, bonded to 2 Hf (2.69 to 2.87 Å). Nothing leaves within 440 fs. Once relaxed, the slab's remaining atoms are within 0.3 Å of their places, and no bond between them is broken or new. Its own record lists a doubt.", "r²SCAN": 0.0}]}, {"quantity": "the projectile's greatest depth beneath the host's highest atom, in Å", "methods_and_checks": ["Each value is from one trajectory of a neutral atom into a slab at rest, by Born–Oppenheimer dynamics in VASP in the functional that is named. It hasn't been checked against measurements."], "members": [{"member": "H", "note": "Its own record lists a doubt.", "r²SCAN": 3.75}, {"member": "O", "note": "Its own record lists a doubt.", "r²SCAN": 0.93}, {"member": "F", "note": "Its own record lists a doubt.", "r²SCAN": 0.39}, {"member": "Cl", "note": "Its own record lists a doubt.", "r²SCAN": -0.16}]}, {"quantity": "the greatest kinetic energy of any of the slab's atoms, in eV", "methods_and_checks": ["Each value is from one trajectory of a neutral atom into a slab at rest, by Born–Oppenheimer dynamics in VASP in the functional that is named. It hasn't been checked against measurements."], "members": [{"member": "H", "note": "Its own record lists a doubt.", "r²SCAN": 0.3}, {"member": "O", "note": "Its own record lists a doubt.", "r²SCAN": 2.19}, {"member": "F", "note": "Its own record lists a doubt.", "r²SCAN": 2.79}, {"member": "Cl", "note": "Its own record lists a doubt.", "r²SCAN": 1.23}]}, {"quantity": "the potential energy at the step with the greatest force on the projectile, in eV", "methods_and_checks": ["Single points in VASP on structures from one r²SCAN trajectory for each member, counted from the slab at rest and the projectile far away. All the methods share those structures, and what an impact leaves is partly chance, so their agreement doesn't make a jump between members a trend. No such energy has been checked against a measurement."], "members": [{"member": "H", "note": "Its own record lists a doubt.", "r²SCAN": 4.12, "r²SCAN+rVV10": 4.07, "PBEsol": 3.73, "RPBE": 4.31}, {"member": "O", "note": "Its own record lists a doubt.", "r²SCAN": 2.69, "r²SCAN+rVV10": 2.57, "PBEsol": 1.75, "RPBE": 3.29}, {"member": "F", "note": "Its own record lists a doubt.", "r²SCAN": 1.98, "r²SCAN+rVV10": 1.85, "PBEsol": 1.45, "RPBE": 2.66}, {"member": "Cl", "note": "Its own record lists a doubt.", "r²SCAN": 2.97, "r²SCAN+rVV10": 2.73, "PBEsol": 2.32, "RPBE": 3.62}], "agreement": {"margin": 0.2, "all methods": {"on_each_member's_sign": {"agree": 4, "disagree": 0}, "on_each_pair's_order": {"agree": 5, "disagree": 0, "too_close_to_tell": 1}}, "r²SCAN+rVV10 against r²SCAN": {"on_each_member's_sign": {"agree": 4, "disagree": 0}, "on_each_pair's_order": {"agree": 5, "disagree": 0, "too_close_to_tell": 1}, "mean_difference": -0.135, "mean_absolute_difference_as_percent_of_the_mean_size": 4.6, "mean_absolute_difference_in_changes_between_members_as_percent_of_their_mean_size": 8.7}, "PBEsol against r²SCAN": {"on_each_member's_sign": {"agree": 4, "disagree": 0}, "on_each_pair's_order": {"agree": 6, "disagree": 0}, "mean_difference": -0.628, "mean_absolute_difference_as_percent_of_the_mean_size": 21.3, "mean_absolute_difference_in_changes_between_members_as_percent_of_their_mean_size": 26.4}, "RPBE against r²SCAN": {"on_each_member's_sign": {"agree": 4, "disagree": 0}, "on_each_pair's_order": {"agree": 6, "disagree": 0}, "mean_difference": 0.53, "mean_absolute_difference_as_percent_of_the_mean_size": 18.0, "mean_absolute_difference_in_changes_between_members_as_percent_of_their_mean_size": 22.7}}}, {"quantity": "the lasting energy of the relaxed slab and of all that left it, in eV", "methods_and_checks": ["Single points in VASP on structures from one r²SCAN trajectory for each member, counted from the slab at rest and the projectile far away. All the methods share those structures, and what an impact leaves is partly chance, so their agreement doesn't make a jump between members a trend. No such energy has been checked against a measurement. The periodic cells are small, which can change what leaves and the damage. Such cells were tested against much larger ones with Ar, on a learned potential. Where either cell lost an atom off its top, both lost as many in about 70%. The counts of broken bonds differed by 28% of their mean. Bonds are judged by distance."], "members": [{"member": "H", "note": "Its own record lists a doubt.", "r²SCAN": 0.21, "r²SCAN+rVV10": 0.14, "PBEsol": 0.01, "RPBE": 0.41}, {"member": "O", "note": "Its own record lists a doubt.", "r²SCAN": -2.35, "r²SCAN+rVV10": -2.47, "PBEsol": -3.09, "RPBE": -2.07}, {"member": "F", "note": "Its own record lists a doubt.", "r²SCAN": -3.02, "r²SCAN+rVV10": -3.11, "PBEsol": -3.17, "RPBE": -2.66}, {"member": "Cl", "note": "Its own record lists a doubt.", "r²SCAN": -1.37, "r²SCAN+rVV10": -1.54, "PBEsol": -1.58, "RPBE": -0.9}], "agreement": {"margin": 0.3, "all methods": {"on_each_member's_sign": {"agree": 3, "disagree": 0, "too_close_to_tell": 1}, "on_each_pair's_order": {"agree": 5, "disagree": 0, "too_close_to_tell": 1}}, "r²SCAN+rVV10 against r²SCAN": {"on_each_member's_sign": {"agree": 3, "disagree": 0, "too_close_to_tell": 1}, "on_each_pair's_order": {"agree": 6, "disagree": 0}, "mean_difference": -0.112, "mean_absolute_difference_as_percent_of_the_mean_size": 6.5, "mean_absolute_difference_in_changes_between_members_as_percent_of_their_mean_size": 3.1}, "PBEsol against r²SCAN": {"on_each_member's_sign": {"agree": 3, "disagree": 0, "too_close_to_tell": 1}, "on_each_pair's_order": {"agree": 5, "disagree": 0, "too_close_to_tell": 1}, "mean_difference": -0.325, "mean_absolute_difference_as_percent_of_the_mean_size": 18.7, "mean_absolute_difference_in_changes_between_members_as_percent_of_their_mean_size": 16.7}, "RPBE against r²SCAN": {"on_each_member's_sign": {"agree": 3, "disagree": 0, "too_close_to_tell": 1}, "on_each_pair's_order": {"agree": 6, "disagree": 0}, "mean_difference": 0.328, "mean_absolute_difference_as_percent_of_the_mean_size": 18.8, "mean_absolute_difference_in_changes_between_members_as_percent_of_their_mean_size": 8.3}}}]}